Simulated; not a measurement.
{"formula": "Nb6O13", "space_group": "C2/m", "property": "plasma frequency and Fermi velocity", "method": {"name": "r²SCAN", "program": "The DFT code and BoltzTraP2 26.3.1", "known_error": "In our tests on 28 metals, its plasma frequencies missed the measured ones by 13% in the median and were mostly too high, most of all in the magnets Fe and FeSn, at 1.7 and 2.6 times the measured."}, "notes": ["BoltzTraP2 interpolated the bands from 648 irreducible k-points. The sums over the Fermi surface are at 300 K, without spin–orbit coupling. The plasma frequency is Drude's, unscreened. All electrons are taken to have one mean free path λ, which isn't calculated. Correlations that make electrons heavier are left out."], "structure": {"cell": {"a": 13.028, "b": 3.858, "c": 10.605, "beta": 103.14}, "sites": [["Nb", "4i", 0.0791, 0, 0.599], ["Nb", "4i", 0.1408, 0, 0.9736], ["Nb", "4i", 0.2109, 0, 0.3552], ["O", "2a", 0, 0, 0], ["O", "4i", 0.0752, 0, 0.3958], ["O", "4i", 0.1068, 0, 0.7983], ["O", "4i", 0.1813, 0, 0.1847], ["O", "4i", 0.2543, 0, 0.5955], ["O", "4i", 0.3157, 0, 0.0048], ["O", "4i", 0.3769, 0, 0.3991]], "relaxed_in": "r²SCAN", "starting_structure": "a guess, made by putting other elements into another crystal's structure, and relaxing or resizing it with learned potentials"}, "values": {"plasma_frequency_eV": 0.98, "rms_fermi_velocity_1e5_m_per_s": 1.21, "resistivity_times_mean_free_path_1e-16_ohm_m2": 71.1, "lowest_plasma_frequency_eV": 0.54, "highest_plasma_frequency_eV": 1.27, "resistivity_times_mean_free_path_along_best_axis_1e-16_ohm_m2": 50.3, "resistivity_times_mean_free_path_along_worst_axis_1e-16_ohm_m2": 246}, "ground_state": {"method": "r²SCAN", "program": "dft", "energy_above_hull_meV_per_atom": 32, "magnetic_order": "none"}, "notes_on_the_results": {"notes": ["The plasma frequency is 1.27 eV along b, 0.99 at 4° from a and 0.54 at 4° from the normal to the ab plane, with a root mean square of 0.98.", "The resistivity times λ is 50.3 × 10⁻¹⁶ Ω m² along b, 54.8 along a and 246 normal to the ab plane, with a harmonic mean of 71.1."]}, "run_times": {"this_property": ["r²SCAN single point with band energies, 5 runs (19 atoms, 180 k-points): from 13 s (bands at 111 k-points) to 26 s (bands at 648 k-points) on 16 vCPUs (AMD EPYC), summing to 99 s.", "BoltzTraP2, band interpolation and Boltzmann transport, 3 runs (19 atoms, 4 bands): from 2 s (111 irreducible k-points) to 5 s (216 irreducible k-points) on 4 vCPUs (Intel Xeon), summing to 11 s.", "Together these used 27 vCPU-minutes."]}}